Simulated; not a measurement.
{"formula": "Fr4KF5", "space_group": "I4/m", "property": "orbital make-up of the electronic states", "method": {"name": "r²SCAN, with Löwdin's projections of the states", "program": "our DFT code", "known_error": "In our tests on 61 crystals, our DFT code and VASP agreed within 0.05 eV on a centre and 1 point on a share nine times in ten, but another choice of orbitals often changes a share by 10 to 60% of itself, and typically moves a centre by 0.1 eV, or by 0.3 for an early metal's d and 0.7 for a metal's p."}, "notes": ["Our DFT code projects the states on free atoms' orbitals, made orthogonal by Löwdin's method, and our own script averages over energy, so counts and shares are approximate.", "A shell's centre is the mean energy of the middle 80% of its filled states, over all its element's atoms, and its marks are the means around their 10% and 90% points. Its count includes its share of the bonds, so a formally empty shell has one too.", "What a shell has below the lowest energy that is counted, as in the 2s bands of N, O and F, is left out, so its count can be short.", "Energies are from the valence-band top, and states are counted down to −12 eV, or −17 for K 3p. A shell may have gaps between its marks, so its centre is a mean and needn't be a level. Weight in a distant band can pull a mark far out, and the centre too.", "The shares of the highest filled and the lowest empty state are means over any states that are degenerate with them. Those within 0.3 eV can differ, since a flatter band nearby can outweigh that state.", "The values leave out spin–orbit coupling.", "The remaining notes are on the crystal's structure and ground state.", "Nearly all the compounds of Fr from which the hull is built are copies of like elements' compounds, so a missing competing phase is likelier than usual.", "The gap of a halide in r²SCAN is typically 25 to 35% too narrow, by our tests.", "With spin–orbit coupling a gap in r²SCAN is usually too narrow, so it needn't be nearer the real one than the gap without."], "caution": "Some of these results are doubtful; see the notes after them.", "values": {"filled_shells": {"K 3p": {"electrons_per_atom": 6.0, "centre_eV": -10.56, "lower_mark_eV": -10.6, "upper_mark_eV": -10.5}, "F 2p": {"electrons_per_atom": 5.8, "centre_eV": -0.59, "lower_mark_eV": -1.3, "upper_mark_eV": -0.2}}, "shares_within_0.3_eV_of_the_valence_band_top_percent": {"F 2p": 89, "the rest": 11}, "shares_within_0.3_eV_of_the_conduction_band_bottom_percent": {"F 2p": 1, "the rest": 99}, "shares_of_the_highest_filled_state_percent": {"F 2p": 89, "the rest": 11}, "shares_of_the_lowest_empty_state_percent": {"the rest": 100}}, "structure": {"cell": {"a": 9.494, "c": 6.035}, "sites": [["Fr", "8h", 0.2015, 0.4024, 0], ["K", "2a", 0, 0, 0], ["F", "2b", 0, 0, 0.5], ["F", "8h", 0.0921, 0.7298, 0]], "relaxed_in": "r²SCAN", "starting_structure": "a guess, made by putting other elements into another crystal's structure, with its cell estimated from like compounds, by learned potentials and a fit to DFT's volumes"}, "ground_state": {"method": "r²SCAN", "program": "our DFT code", "energy_above_hull_meV_per_atom": 22, "magnetic_order": "none"}, "notes_on_the_results": {"notes": ["The highest energy at which K 3p holds most of the states is −10.51 eV, and the next band begins 4.95 eV above that.", "The rest of the states lies in shells that aren't named, such as most elements' outer s, or in no orbital, as between the atoms. At the conduction-band bottom it is so large that the named shells are a poor description. Most metals' empty p shells aren't projected on, so their neighbours' counts and shares take in part of that weight."]}, "run_times": {"this_property": ["Our DFT code, r²SCAN single point with density of states (10 atoms, 5×5×5 k-mesh, 11×11×11 k-mesh for the density of states): 38 s on 16 vCPUs (Intel Xeon)."]}}